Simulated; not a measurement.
{"material": "Cmc2₁ Al₄CO₄(010) on C2/m Al₂O₃(100)", "family": "junctions of semiconductors and insulators", "design": {"substrate": "Al2O3 C2/m", "film": "Al4CO4", "fit": 1}, "method": "One abrupt interface between two stoichiometric slabs in vacuum, at 0 K, with the film strained to the substrate. Indices are on the axes of each space group's standard setting. Each crystal was relaxed beforehand in r²SCAN+rVV10 in VASP. The learned potential PET-MAD ranked its faces and endings, and with D3 chose the arrangement, and but for magnetic metals and some other magnets set the film's thinning and inner displacements and each slab's far face, which DFT holds as they are. r²SCAN+rVV10 in our DFT code (PAW, 480 eV, dipole correction) relaxed up to 6 Å on each side of the interface, and the same atoms of each slab alone, for up to three pairs of endings. The values are those of the pair with the highest work of separation less the cost of its two cuts, which is the potential's less what the bare slabs gain in DFT. Band edges are those of the unstrained bulk crystals in HSE06, plus any spin–orbit shift from r²SCAN in VASP, lined up by the atoms' potentials in each slab's middle, and followed to the interface along any field there.", "check_against_measurements": {"summary": "The valence offsets were compared with published measurements on 103 pairs, whatever face was measured, and the conduction offsets on 40, many of them derived from measured gaps. They were 0.91 and 0.93 eV off (root mean square). Half of the valence offsets were within 0.38 eV, but 19 missed by over 1 eV, and the worst by 3.9 eV. Sorted afterwards, those with a face that is said to be made neutral by a partly filled plane, or with a warning of a field, did no better than predicting no change, and those with a gap of over 6 eV were about 1.2 eV off. The work and the dipole are unchecked. About a fifth of the library was added after this comparison: most of its magnets, ordered alloys and semimetals, every crystal of over 24 atoms, and those with Pr, Nd or a noble gas.", "properties": {"valence offset": {"bar": "missed, with a mean error in a change of 0.92 eV, against a bar of 0.35 and 1.76 for predicting no change", "least_change_taken_as_resolved": "0.95 eV"}, "conduction offset": {"bar": "missed, with a mean error in a change of 0.70 eV, against a bar of 0.35 and 1.42 for predicting no change", "least_change_taken_as_resolved": "0.95 eV"}}}, "known_limit": "Our DFT code often warns that a k-mesh, which is shifted off Γ, lacks the crystal's symmetry. For 107 bulk crystals with that warning, the HSE06 gaps were within 0.1 eV of VASP's. Its effect on the slabs is untested.", "warnings": ["Nothing tests how far the two crystals would react in time, or whether this interface could be grown. Other faces, endings or oxygen contents can give very different values."], "substrate": {"formula": "Al2O3", "space_group": "C2/m", "lattice_lengths_A": [11.754, 2.903, 5.61], "face": "(100)", "cells_in_the_ending": 1, "outer_planes_before_relaxing": "AlO₂, Al at 0.9 Å, O₂ at 2.0 Å", "on_the_relaxed_bare_face": "each element's outermost atom lies at a depth of 0.0 Å for O and 0.3 Å for Al", "hse06_gap_eV": 6.64, "r2scan_rvv10_gap_without_spin_orbit_coupling_eV": 5.57, "spin_orbit_coupling_included": false, "bare_ionisation_energy_eV": 7.94, "bare_electron_affinity_eV": 1.3}, "film": {"formula": "Al4CO4", "space_group": "Cmc2_1", "lattice_lengths_A": [5.732, 8.5, 9.073], "face": "(010)", "cells_in_the_ending": 1, "outer_planes_before_relaxing": "O, Al₂C at 1.1 Å, Al at 1.7 Å, AlO₃ at 2.1 Å", "on_the_relaxed_bare_face": "each element's outermost atom lies at a depth of 0.0 Å for O, 0.4 Å for C and 0.8 Å for Al", "note": "The lattice lengths are the unstrained crystal's, and the bare levels the strained film's.", "hse06_gap_eV": 5.21, "r2scan_rvv10_gap_without_spin_orbit_coupling_eV": 4.27, "spin_orbit_coupling_included": false, "bare_ionisation_energy_eV": 8.31, "bare_electron_affinity_eV": 3.11}, "fit": "1 cell of Al₄CO₄(010) on 3 of Al₂O₃(100), with [100] along [001], in 48.9 Å² and 210 atoms; the film is strained by −2.1% and −4.0% in the plane and +3.4% along its normal", "values": {"valence_offset_eV": -0.09, "conduction_offset_eV": -1.52, "work_of_separation_J_per_m2": 0.65, "shortest_distance_across_A": 1.94, "interface_dipole_eV": 0.29, "alignment": "between types I and II, as the two valence edges are nearly level"}, "standard_errors": {}, "definitions": {"valence_offset_eV": "The film's valence edge less the substrate's.", "conduction_offset_eV": "The film's conduction edge less the substrate's.", "work_of_separation_J_per_m2": "The energy to part the interface into two relaxed slabs, with the film still strained.", "shortest_distance_across_A": "The shortest distance between an atom of the substrate and one of the film.", "interface_dipole_eV": "How far joining raises the film's levels against the substrate's, from where a common vacuum level puts them."}, "search": ["the learned potential PET-MAD, with D3's dispersion, relaxed 32 placings, and has a work of separation of 0.73 J/m² for this one", "Al₂O₃ ends, before relaxing and in one cell of its face, in AlO₂, Al at 0.9 Å, O₂ at 2.0 Å", "Al₄CO₄ ends, before relaxing and in one cell of its face, in O, Al₂C at 1.1 Å, Al at 1.7 Å, AlO₃ at 2.1 Å"], "other_endings": [], "bonding": "shortest distance across 1.94 Å (Al–O, the film's atom first); contacts within 1.17 times their covalent radii and 0.7 Å of both atoms' shortest: Al–O 2.0 per nm² at 1.94 Å, C–Al 2.0 per nm² at 2.08 Å", "structure": {"cell_A": [[0.0, 5.61, 0.0], [-8.709, 0.0, 0.0], [0.0, 0.0, 60.48]], "symbols": "O O Al Al O O Al Al O O O O Al Al O O Al Al O O O O Al Al O O Al Al O O O O Al Al O O Al Al O O O O Al Al O O Al Al O O O O Al Al O O Al Al O O O O Al Al O O Al Al O O O O Al Al O O Al Al O O O O Al Al O O Al Al O O O O Al Al O O Al Al O O O O Al Al O O Al Al O O O O Al Al O O Al Al O O O C Al Al Al O O Al O O Al O O Al Al Al O C C O Al Al Al O O Al O O Al O O Al Al Al O C C O Al Al Al O O Al O O Al O O Al Al Al O C C O Al Al Al O O Al O O Al O O Al Al Al O C C O Al Al Al O O Al O O Al O O Al Al Al C O", "substrate_atoms": 120, "positions_from_the_learned_potential_A": [[-4.35, 1.14, 7.89], [-4.35, 4.31, 7.92], [-5.81, 5.53, 8.15], [-4.35, 2.72, 8.73], [-5.81, 2.7, 9.74], [-5.8, 5.56, 9.97], [-4.35, 5.52, 10.93], [-5.8, 2.8, 11.63], [-4.35, 3.97, 11.72], [-4.35, 1.45, 11.82], [-5.81, 2.64, 13.57], [-2.9, 0.11, 13.7], [-4.35, 1.28, 13.74], [-5.81, 4.16, 14.51], [-4.35, 4.11, 15.49], [-4.35, 1.41, 15.6], [-5.81, 1.36, 16.58], [-4.35, 4.23, 17.35], [-5.81, 5.41, 17.39], [-2.9, 2.88, 17.52], [-4.35, 4.06, 19.27], [-4.35, 1.53, 19.4], [-5.81, 2.71, 19.44], [-4.35, 5.59, 20.21], [-5.81, 5.54, 21.19], [-5.81, 2.83, 21.3], [-4.35, 2.78, 22.28], [-5.81, 0.05, 23.05], [-4.35, 1.23, 23.09], [-4.35, 4.31, 23.22], [-5.79, 5.49, 24.98], [-2.91, 2.97, 25.11], [-4.35, 4.15, 25.16], [-5.76, 1.41, 25.91], [-4.34, 1.36, 26.95], [-4.35, 4.26, 27.07], [-2.88, 4.25, 28.04], [-4.27, 1.47, 28.94], [-2.82, 2.69, 28.88], [-2.83, 0.19, 28.92], [-1.45, 1.14, 7.89], [-1.45, 4.31, 7.92], [-2.9, 5.53, 8.15], [-1.45, 2.72, 8.73], [-2.9, 2.7, 9.74], [-2.9, 5.56, 9.97], [-1.45, 5.52, 10.93], [-2.9, 2.8, 11.63], [-1.45, 3.97, 11.72], [-1.45, 1.45, 11.82], [-2.9, 2.64, 13.57], [-0.0, 0.11, 13.7], [-1.45, 1.28, 13.74], [-2.9, 4.16, 14.51], [-1.45, 4.11, 15.49], [-1.45, 1.41, 15.6], [-2.9, 1.36, 16.58], [-1.45, 4.23, 17.35], [-2.9, 5.41, 17.39], [-0.0, 2.88, 17.52], [-1.45, 4.06, 19.27], [-1.45, 1.53, 19.4], [-2.9, 2.71, 19.44], [-1.45, 5.59, 20.21], [-2.9, 5.54, 21.19], [-2.9, 2.83, 21.3], [-1.45, 2.78, 22.28], [-2.9, 0.05, 23.05], [-1.45, 1.23, 23.09], [-1.45, 4.31, 23.22], [-2.91, 5.49, 24.98], [-8.71, 2.98, 25.06], [-1.45, 4.14, 25.16], [-2.93, 1.41, 25.92], [-1.43, 1.38, 26.81], [-1.44, 4.26, 27.03], [-0.01, 4.24, 28.06], [-1.45, 1.42, 28.61], [-0.01, 2.64, 28.86], [-0.0, 0.2, 28.91], [-7.26, 1.14, 7.89], [-7.26, 4.31, 7.92], [-8.71, 5.53, 8.15], [-7.26, 2.72, 8.73], [-8.71, 2.7, 9.74], [-8.71, 5.56, 9.97], [-7.26, 5.52, 10.93], [-8.71, 2.8, 11.63], [-7.26, 3.97, 11.72], [-7.26, 1.45, 11.82], [-8.71, 2.64, 13.57], [-5.81, 0.11, 13.7], [-7.26, 1.28, 13.74], [0.0, 4.16, 14.51], [-7.26, 4.11, 15.49], [-7.26, 1.41, 15.6], [0.0, 1.36, 16.58], [-7.26, 4.23, 17.35], [0.0, 5.41, 17.39], [-5.81, 2.88, 17.52], [-7.26, 4.06, 19.27], [-7.26, 1.53, 19.4], [0.0, 2.71, 19.44], [-7.26, 5.59, 20.21], [0.0, 5.54, 21.19], [0.0, 2.83, 21.3], [-7.26, 2.78, 22.28], [0.0, 0.05, 23.05], [-7.26, 1.23, 23.09], [-7.26, 4.31, 23.22], [-0.0, 5.48, 24.96], [-5.79, 2.97, 25.12], [-7.26, 4.14, 25.14], [-0.0, 1.41, 25.81], [-7.27, 1.35, 26.8], [-7.29, 4.25, 27.03], [-5.84, 4.18, 28.0], [-7.31, 1.43, 28.57], [-5.85, 2.59, 28.77], [-5.88, 0.09, 29.0], [-2.46, 4.09, 52.59], [-0.35, 1.29, 52.13], [-1.41, 2.78, 51.83], [-1.41, 5.41, 51.83], [-3.58, 4.09, 51.09], [-2.83, 2.6, 50.67], [-2.83, 5.59, 50.67], [-7.88, 1.29, 50.73], [-0.52, 4.09, 50.95], [-4.99, 4.09, 50.04], [-3.08, 1.29, 49.59], [-7.24, 5.56, 49.76], [-7.24, 2.63, 49.76], [-8.27, 4.09, 49.51], [-5.67, 5.39, 48.93], [-5.66, 2.8, 48.93], [-1.66, 1.28, 48.54], [-4.66, 1.29, 48.51], [-0.2, 4.09, 47.69], [-6.02, 4.09, 47.69], [-1.24, 5.59, 47.36], [-1.23, 2.58, 47.35], [-3.81, 1.28, 46.79], [-2.8, 5.43, 46.49], [-2.78, 2.72, 46.48], [-7.4, 4.09, 46.46], [-0.47, 1.28, 46.43], [-4.82, 1.28, 45.39], [-3.04, 4.08, 45.35], [-7.13, 2.73, 45.34], [-7.15, 5.44, 45.32], [-8.16, 1.28, 45.02], [-5.58, 2.57, 44.44], [-5.6, 5.6, 44.44], [-1.65, 4.09, 44.21], [-4.56, 4.09, 44.15], [-0.2, 1.29, 43.27], [-6.0, 1.29, 43.21], [-1.25, 2.8, 42.98], [-1.23, 5.38, 42.98], [-3.81, 4.09, 42.4], [-2.8, 2.63, 42.1], [-2.78, 5.53, 42.08], [-7.4, 1.28, 42.07], [-0.47, 4.08, 42.03], [-4.82, 4.08, 40.99], [-3.04, 1.28, 40.95], [-7.13, 5.53, 40.94], [-7.15, 2.63, 40.92], [-8.16, 4.09, 40.63], [-5.58, 5.38, 40.05], [-5.6, 2.8, 40.04], [-1.65, 1.29, 39.82], [-4.56, 1.29, 39.76], [-0.2, 4.09, 38.87], [-6.0, 4.09, 38.81], [-1.25, 5.6, 38.59], [-1.23, 2.57, 38.58], [-3.81, 1.28, 38.0], [-2.8, 5.43, 37.71], [-2.78, 2.72, 37.69], [-7.4, 4.09, 37.68], [-0.47, 1.28, 37.64], [-4.82, 1.28, 36.6], [-3.04, 4.08, 36.56], [-7.13, 2.73, 36.55], [-7.15, 5.44, 36.53], [-8.17, 1.29, 36.24], [-5.59, 2.56, 35.64], [-5.59, 5.57, 35.69], [-1.65, 4.15, 35.38], [-4.55, 4.08, 35.32], [-0.29, 1.36, 34.51], [-5.99, 1.22, 34.48], [-1.3, 2.88, 34.12], [-1.31, 5.46, 34.15], [-3.95, 4.19, 33.47], [-2.87, 2.74, 33.27], [-2.89, 0.04, 33.34], [-7.41, 1.4, 33.43], [-0.62, 4.19, 33.06], [-4.86, 4.33, 31.97], [-3.5, 1.37, 32.37], [-7.28, 0.27, 32.12], [-6.98, 2.92, 32.75], [-7.91, 4.25, 32.06], [-5.83, 5.53, 30.93], [-5.77, 2.92, 31.32], [-4.68, 1.45, 30.99], [-6.97, 4.03, 30.58]], "relaxed_positions_A": [[-4.35, 1.14, 7.89], [-4.35, 4.31, 7.92], [-5.81, 5.53, 8.15], [-4.35, 2.72, 8.73], [-5.81, 2.7, 9.74], [-5.8, 5.56, 9.97], [-4.35, 5.52, 10.93], [-5.8, 2.8, 11.63], [-4.35, 3.97, 11.72], [-4.35, 1.45, 11.82], [-5.81, 2.64, 13.57], [-2.9, 0.11, 13.7], [-4.35, 1.28, 13.74], [-5.81, 4.16, 14.51], [-4.35, 4.11, 15.49], [-4.35, 1.41, 15.6], [-5.81, 1.36, 16.58], [-4.35, 4.23, 17.35], [-5.81, 5.41, 17.39], [-2.9, 2.88, 17.52], [-4.35, 4.06, 19.27], [-4.35, 1.53, 19.4], [-5.81, 2.71, 19.44], [-4.35, 5.59, 20.21], [-5.81, 5.54, 21.19], [-5.81, 2.83, 21.3], [-4.35, 2.78, 22.28], [-5.81, 0.05, 23.05], [-4.35, 1.23, 23.09], [-4.35, 4.31, 23.22], [-5.8, 5.49, 24.99], [-2.91, 2.97, 25.12], [-4.35, 4.15, 25.17], [-5.76, 1.41, 25.93], [-4.35, 1.36, 26.95], [-4.36, 4.26, 27.06], [-2.88, 4.25, 28.04], [-4.28, 1.47, 28.96], [-2.83, 2.69, 28.87], [-2.83, 0.19, 28.92], [-1.45, 1.14, 7.89], [-1.45, 4.31, 7.92], [-2.9, 5.53, 8.15], [-1.45, 2.72, 8.73], [-2.9, 2.7, 9.74], [-2.9, 5.56, 9.97], [-1.45, 5.52, 10.93], [-2.9, 2.8, 11.63], [-1.45, 3.97, 11.72], [-1.45, 1.45, 11.82], [-2.9, 2.64, 13.57], [0.0, 0.11, 13.7], [-1.45, 1.28, 13.74], [-2.9, 4.16, 14.51], [-1.45, 4.11, 15.49], [-1.45, 1.41, 15.6], [-2.9, 1.36, 16.58], [-1.45, 4.23, 17.35], [-2.9, 5.41, 17.39], [0.0, 2.88, 17.52], [-1.45, 4.06, 19.27], [-1.45, 1.53, 19.4], [-2.9, 2.71, 19.44], [-1.45, 5.59, 20.21], [-2.9, 5.54, 21.19], [-2.9, 2.83, 21.3], [-1.45, 2.78, 22.28], [-2.9, 0.05, 23.05], [-1.45, 1.23, 23.09], [-1.45, 4.31, 23.22], [-2.91, 5.49, 24.99], [-8.71, 2.98, 25.07], [-1.46, 4.14, 25.16], [-2.93, 1.41, 25.92], [-1.43, 1.38, 26.82], [-1.44, 4.26, 27.03], [-0.01, 4.24, 28.07], [-1.45, 1.42, 28.62], [-0.02, 2.64, 28.86], [-0.01, 0.2, 28.92], [-7.26, 1.14, 7.89], [-7.26, 4.31, 7.92], [-8.71, 5.53, 8.15], [-7.26, 2.72, 8.73], [-8.71, 2.7, 9.74], [-8.71, 5.56, 9.97], [-7.26, 5.52, 10.93], [-8.71, 2.8, 11.63], [-7.26, 3.97, 11.72], [-7.26, 1.45, 11.82], [-8.71, 2.64, 13.57], [-5.81, 0.11, 13.7], [-7.26, 1.28, 13.74], [0.0, 4.16, 14.51], [-7.26, 4.11, 15.49], [-7.26, 1.41, 15.6], [0.0, 1.36, 16.58], [-7.26, 4.23, 17.35], [0.0, 5.41, 17.39], [-5.81, 2.88, 17.52], [-7.26, 4.06, 19.27], [-7.26, 1.53, 19.4], [0.0, 2.71, 19.44], [-7.26, 5.59, 20.21], [0.0, 5.54, 21.19], [0.0, 2.83, 21.3], [-7.26, 2.78, 22.28], [0.0, 0.05, 23.05], [-7.26, 1.23, 23.09], [-7.26, 4.31, 23.22], [-0.0, 5.48, 24.96], [-5.8, 2.97, 25.13], [-7.26, 4.14, 25.15], [-0.01, 1.41, 25.82], [-7.27, 1.35, 26.81], [-7.29, 4.25, 27.03], [-5.84, 4.18, 28.0], [-7.32, 1.43, 28.58], [-5.85, 2.58, 28.75], [-5.88, 0.09, 29.01], [-2.46, 4.09, 52.61], [-0.35, 1.28, 52.16], [-1.4, 2.77, 51.85], [-1.4, 5.4, 51.85], [-3.58, 4.08, 51.11], [-2.82, 2.59, 50.69], [-2.83, 5.58, 50.69], [-7.88, 1.28, 50.76], [-0.52, 4.08, 50.98], [-4.99, 4.08, 50.06], [-3.08, 1.28, 49.61], [-7.24, 5.55, 49.78], [-7.24, 2.62, 49.78], [-8.27, 4.08, 49.53], [-5.66, 5.38, 48.95], [-5.66, 2.79, 48.95], [-1.65, 1.27, 48.56], [-4.65, 1.28, 48.53], [-0.2, 4.08, 47.71], [-6.02, 4.08, 47.71], [-1.23, 5.58, 47.38], [-1.22, 2.57, 47.38], [-3.8, 1.27, 46.81], [-2.79, 5.43, 46.52], [-2.77, 2.72, 46.5], [-7.39, 4.08, 46.49], [-0.46, 1.27, 46.45], [-4.82, 1.27, 45.41], [-3.04, 4.08, 45.37], [-7.13, 2.72, 45.36], [-7.15, 5.43, 45.34], [-8.16, 1.27, 45.05], [-5.58, 2.56, 44.46], [-5.6, 5.59, 44.46], [-1.64, 4.08, 44.23], [-4.55, 4.08, 44.17], [-0.2, 1.28, 43.29], [-5.99, 1.28, 43.23], [-1.24, 2.79, 43.0], [-1.22, 5.37, 43.0], [-3.8, 4.08, 42.42], [-2.79, 2.62, 42.12], [-2.77, 5.52, 42.11], [-7.39, 1.27, 42.09], [-0.46, 4.07, 42.06], [-4.82, 4.07, 41.02], [-3.04, 1.27, 40.98], [-7.13, 5.52, 40.96], [-7.15, 2.62, 40.95], [-8.16, 4.08, 40.65], [-5.58, 5.37, 40.07], [-5.6, 2.79, 40.07], [-1.64, 1.28, 39.84], [-4.55, 1.28, 39.78], [-0.2, 4.08, 38.9], [-5.99, 4.08, 38.83], [-1.24, 5.59, 38.61], [-1.22, 2.56, 38.61], [-3.8, 1.27, 38.02], [-2.79, 5.43, 37.73], [-2.77, 2.72, 37.71], [-7.39, 4.08, 37.7], [-0.46, 1.27, 37.66], [-4.82, 1.27, 36.62], [-3.04, 4.08, 36.58], [-7.13, 2.72, 36.57], [-7.15, 5.43, 36.55], [-8.17, 1.28, 36.26], [-5.58, 2.55, 35.66], [-5.58, 5.56, 35.71], [-1.64, 4.15, 35.4], [-4.55, 4.07, 35.33], [-0.28, 1.35, 34.53], [-5.99, 1.21, 34.5], [-1.29, 2.88, 34.14], [-1.31, 5.45, 34.17], [-3.94, 4.19, 33.49], [-2.86, 2.74, 33.27], [-2.88, 0.03, 33.35], [-7.41, 1.4, 33.45], [-0.62, 4.19, 33.07], [-4.85, 4.33, 32.0], [-3.5, 1.36, 32.39], [-7.28, 0.28, 32.13], [-6.97, 2.93, 32.78], [-7.9, 4.25, 32.08], [-5.83, 5.53, 30.94], [-5.76, 2.92, 31.36], [-4.68, 1.45, 31.0], [-6.96, 4.03, 30.6]], "largest_force_eV_per_A": 0.057}, "run_times": ["structure search with the learned potential PET-MAD and D3 (210 atoms): 488 s on 16 vCPUs (AMD EPYC).", "r²SCAN+rVV10 potentials and edges of a bulk crystal in our DFT code, 2 runs (10 to 18 atoms): 5 to 7 s each on 16 vCPUs (AMD EPYC, Intel Xeon).", "HSE06 band edges of a bulk crystal in our DFT code, 2 runs (10 to 18 atoms): 10 to 27 s each on 16 vCPUs (AMD EPYC, Intel Xeon).", "r²SCAN+rVV10 relaxation of a slab in our DFT code, 3 runs (90 to 210 atoms): 35 to 557 s each on 16 vCPUs (AMD EPYC, Intel Xeon).", "r²SCAN+rVV10 single point of a slab in our DFT code, 3 runs (90 to 210 atoms): 59 to 130 s each on 16 vCPUs (AMD EPYC, Intel Xeon)."]}